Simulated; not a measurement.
{"material": "Fm-3m SrF₂(110) on I-42d MgSiAs₂(101)", "family": "junctions of semiconductors and insulators", "design": {"substrate": "MgSiAs2", "film": "SrF2", "fit": 1}, "method": "One abrupt interface between two stoichiometric slabs in vacuum, at 0 K, with the film strained to the substrate. Indices are on the axes of each space group's standard setting. Each crystal was relaxed beforehand in r²SCAN+rVV10 in VASP. The learned potential PET-MAD ranked its faces and endings, and with D3 chose the arrangement, and but for magnetic metals and some other magnets set the film's thinning and inner displacements and each slab's far face, which DFT holds as they are. r²SCAN+rVV10 in our DFT code (PAW, 480 eV, dipole correction) relaxed up to 6 Å on each side of the interface, and the same atoms of each slab alone, for up to three pairs of endings. The values are those of the pair with the highest work of separation less the cost of its two cuts, which is the potential's less what the bare slabs gain in DFT. Band edges are those of the unstrained bulk crystals in HSE06, plus any spin–orbit shift from r²SCAN in VASP, lined up by the atoms' potentials in each slab's middle, and followed to the interface along any field there.", "check_against_measurements": {"summary": "The valence offsets were compared with published measurements on 103 pairs, whatever face was measured, and the conduction offsets on 40, many of them derived from measured gaps. They were 0.91 and 0.93 eV off (root mean square). Half of the valence offsets were within 0.38 eV, but 19 missed by over 1 eV, and the worst by 3.9 eV. Sorted afterwards, those with a face that is said to be made neutral by a partly filled plane, or with a warning of a field, did no better than predicting no change, and those with a gap of over 6 eV were about 1.2 eV off. The work and the dipole are unchecked. About a fifth of the library was added after this comparison: most of its magnets, ordered alloys and semimetals, every crystal of over 24 atoms, and those with Pr, Nd or a noble gas.", "properties": {"valence offset": {"bar": "missed, with a mean error in a change of 0.92 eV, against a bar of 0.35 and 1.76 for predicting no change", "least_change_taken_as_resolved": "0.95 eV"}, "conduction offset": {"bar": "missed, with a mean error in a change of 0.70 eV, against a bar of 0.35 and 1.42 for predicting no change", "least_change_taken_as_resolved": "0.95 eV"}}}, "known_limit": "Our DFT code often warns that a k-mesh, which is shifted off Γ, lacks the crystal's symmetry. For 107 bulk crystals with that warning, the HSE06 gaps were within 0.1 eV of VASP's. Its effect on the slabs is untested.", "warnings": ["Nothing tests how far the two crystals would react in time, or whether this interface could be grown. Other faces, endings or oxygen contents can give very different values."], "caution": "Some of these results are doubtful; see the notes after them.", "substrate": {"formula": "MgSiAs2", "space_group": "I-42d", "lattice_lengths_A": [5.901, 5.901, 10.67], "face": "(101)", "cells_in_the_ending": 2, "outer_planes_before_relaxing": "Mg, As at 0.6 Å, Mg at 1.3 Å, As₂ at 2.1 Å", "on_the_relaxed_bare_face": "each element's outermost atom lies at a depth of 0.0 Å for As, 0.6 Å for Mg and 2.1 Å for Si", "hse06_gap_eV": 1.76, "r2scan_rvv10_gap_without_spin_orbit_coupling_eV": 1.47, "spin_orbit_coupling_included": true, "bare_ionisation_energy_eV": 5.25, "bare_electron_affinity_eV": 3.5}, "film": {"formula": "SrF2", "space_group": "Fm-3m", "lattice_lengths_A": [5.774, 5.774, 5.774], "face": "(110)", "cells_in_the_ending": 1, "outer_planes_before_relaxing": "SrF₂, SrF₂ at 2.0 Å", "on_the_relaxed_bare_face": "each element's outermost atom lies at a depth of 0.0 Å for F and 0.1 Å for Sr", "note": "The lattice lengths are the unstrained crystal's, and the bare levels the strained film's.", "hse06_gap_eV": 9.07, "r2scan_rvv10_gap_without_spin_orbit_coupling_eV": 7.5, "spin_orbit_coupling_included": true, "bare_ionisation_energy_eV": 8.68, "bare_electron_affinity_eV": -0.39}, "fit": "3 cells of SrF₂(110) on 2 of MgSiAs₂(101), with [001] along [010], in 71.9 Å² and 161 atoms; the film is strained by +2.2% and −0.4% in the plane and −0.7% along its normal", "values": {"valence_offset_eV": -5.01, "conduction_offset_eV": 2.3, "work_of_separation_J_per_m2": 0.82, "shortest_distance_across_A": 1.88, "interface_dipole_eV": -1.59, "alignment": "straddling (type I), with the lower conduction edge in MgSiAs₂ and the higher valence edge in MgSiAs₂"}, "standard_errors": {}, "definitions": {"valence_offset_eV": "The film's valence edge less the substrate's.", "conduction_offset_eV": "The film's conduction edge less the substrate's.", "work_of_separation_J_per_m2": "The energy to part the interface into two relaxed slabs, with the film still strained.", "shortest_distance_across_A": "The shortest distance between an atom of the substrate and one of the film.", "interface_dipole_eV": "How far joining raises the film's levels against the substrate's, from where a common vacuum level puts them."}, "search": ["the learned potential PET-MAD, with D3's dispersion, relaxed 32 placings of 2 pairs of endings, and has a work of separation of 0.89 J/m² for this one", "MgSiAs₂(101) is made neutral by a partly filled outer plane, and ends, before relaxing and in 2 cells of its face, in Mg, As at 0.6 Å, Mg at 1.3 Å, As₂ at 2.1 Å", "SrF₂ ends, before relaxing and in one cell of its face, in SrF₂, SrF₂ at 2.0 Å"], "other_endings": ["in the same DFT with MgSiAs₂ ending in As, Mg₂ at 0.6 Å, As₂ at 1.5 Å, Si₂ at 1.9 Å, which ranks 0.18 J/m² behind: valence offset −5.34 eV, conduction offset +1.97 eV, dipole −1.61 eV and work of separation 0.73 J/m², with a bare ionisation energy of 4.95 eV for MgSiAs₂ and F–Mg nearest across (its joined cell's furthest atom, of Mg, moved 1.71 Å; less sure, for a rearranged joined cell)"], "bonding": "shortest distance across 1.88 Å (F–Mg, the film's atom first); contacts within 1.17 times their covalent radii and 0.7 Å of both atoms' shortest: F–Mg 4.2 per nm² at 1.88–2.00 Å, Sr–As 4.2 per nm² at 2.96–3.50 Å", "structure": {"cell_A": [[5.901, 0.0, 0.0], [0.0, 12.193, 0.0], [0.0, 0.0, 57.6]], "symbols": "Mg As Mg As As Si Si As As Si Si As As Mg Mg As As Mg Mg As As Si Si As As Si Si As As Mg Mg As As Mg Mg As As Si Si As As Si Si As As Mg Mg As As Mg Mg As As Si Si As As Si Si As As Mg Mg As As Mg Mg As As Si Si As As Si Si As As Mg As Mg Sr F F Sr F F Sr F F Sr F F Sr F F Sr F F Sr F F Sr F F Sr F F Sr F F Sr F F Sr F F Sr F F Sr F F Sr F F Sr F F Sr F F Sr F F Sr F F Sr F F Sr F F Sr F F Sr F F Sr F F Sr F F Sr F F Sr F F", "substrate_atoms": 80, "positions_from_the_learned_potential_A": [[0.7, 9.88, 7.76], [1.97, 11.89, 6.92], [0.47, 1.37, 8.2], [4.25, 9.48, 8.7], [1.63, 3.75, 8.5], [2.98, 11.47, 8.96], [0.31, 5.35, 9.53], [1.26, 7.45, 9.46], [4.25, 1.16, 9.72], [5.79, 9.17, 10.44], [3.0, 3.05, 10.32], [1.5, 10.92, 10.8], [4.38, 4.93, 10.83], [0.04, 0.71, 11.68], [2.86, 6.97, 11.54], [4.6, 8.71, 12.37], [1.71, 2.65, 12.27], [2.95, 10.63, 12.95], [0.0, 4.53, 12.95], [4.43, 0.42, 13.78], [1.48, 6.52, 13.78], [2.95, 2.2, 14.24], [0.0, 8.29, 14.24], [1.26, 10.17, 14.88], [4.21, 4.08, 14.88], [0.0, 12.06, 15.53], [2.95, 5.96, 15.53], [1.48, 1.64, 15.99], [4.43, 7.74, 15.99], [0.0, 3.63, 16.82], [2.95, 9.72, 16.82], [4.64, 11.6, 17.46], [1.69, 5.51, 17.46], [2.95, 1.29, 18.11], [0.0, 7.39, 18.11], [4.43, 3.28, 18.94], [1.48, 9.37, 18.94], [2.95, 5.05, 19.4], [0.0, 11.15, 19.4], [1.26, 0.84, 20.05], [4.21, 6.93, 20.05], [0.0, 2.72, 20.69], [2.95, 8.82, 20.69], [1.48, 4.5, 21.15], [4.43, 10.59, 21.15], [0.0, 6.48, 21.98], [2.95, 0.38, 21.98], [4.64, 2.27, 22.63], [1.69, 8.36, 22.63], [2.95, 4.15, 23.27], [0.0, 10.24, 23.27], [4.43, 6.13, 24.11], [1.48, 0.03, 24.11], [2.95, 7.91, 24.57], [0.0, 1.81, 24.57], [1.26, 3.69, 25.21], [4.21, 9.79, 25.21], [0.0, 5.57, 25.86], [2.95, 11.67, 25.86], [1.48, 7.35, 26.32], [4.43, 1.26, 26.32], [0.0, 9.34, 27.15], [2.95, 3.24, 27.15], [4.65, 5.12, 27.82], [1.67, 11.24, 27.75], [2.9, 6.98, 28.49], [5.81, 0.78, 28.55], [4.36, 9.01, 29.14], [1.4, 2.85, 29.25], [2.87, 10.75, 29.69], [0.02, 4.74, 29.77], [1.26, 6.59, 30.5], [4.21, 0.28, 30.65], [5.75, 8.5, 30.97], [3.25, 2.33, 30.5], [1.19, 10.46, 31.31], [4.6, 3.88, 31.56], [3.13, 5.9, 32.3], [4.46, 8.01, 32.8], [3.05, 10.04, 33.06], [0.7, 11.73, 50.54], [2.07, 1.57, 50.68], [5.23, 1.57, 50.68], [3.65, 1.57, 48.75], [5.12, 11.73, 48.65], [2.18, 11.73, 48.65], [0.7, 11.73, 46.62], [2.18, 1.57, 46.66], [5.12, 1.57, 46.66], [3.65, 1.57, 44.62], [5.13, 11.73, 44.62], [2.18, 11.73, 44.62], [0.7, 11.73, 42.59], [2.18, 1.57, 42.59], [5.13, 1.57, 42.59], [3.65, 1.57, 40.56], [5.13, 11.73, 40.56], [2.18, 11.73, 40.56], [0.68, 11.75, 38.57], [2.16, 1.58, 38.49], [5.1, 1.56, 38.53], [3.58, 1.53, 36.41], [5.12, 11.71, 36.59], [2.08, 11.71, 36.48], [0.5, 11.86, 34.53], [2.0, 1.53, 34.47], [5.08, 1.62, 34.51], [0.7, 3.6, 50.54], [2.07, 5.63, 50.68], [5.23, 5.63, 50.68], [3.65, 5.63, 48.75], [5.12, 3.6, 48.65], [2.18, 3.6, 48.65], [0.7, 3.6, 46.62], [2.18, 5.63, 46.66], [5.12, 5.63, 46.66], [3.65, 5.64, 44.62], [5.13, 3.6, 44.62], [2.18, 3.6, 44.62], [0.7, 3.6, 42.59], [2.18, 5.64, 42.59], [5.13, 5.64, 42.59], [3.65, 5.64, 40.56], [5.13, 3.6, 40.56], [2.18, 3.6, 40.56], [0.7, 3.58, 38.56], [2.19, 5.63, 38.51], [5.15, 5.66, 38.51], [3.74, 5.58, 36.54], [5.11, 3.52, 36.57], [2.15, 3.68, 36.41], [0.62, 3.47, 34.52], [2.26, 5.46, 33.97], [5.34, 5.5, 34.73], [0.7, 7.66, 50.54], [2.07, 9.7, 50.68], [5.23, 9.7, 50.68], [3.65, 9.7, 48.75], [5.12, 7.67, 48.65], [2.18, 7.66, 48.65], [0.7, 7.67, 46.62], [2.18, 9.7, 46.66], [5.12, 9.7, 46.66], [3.65, 9.7, 44.62], [5.13, 7.67, 44.62], [2.18, 7.67, 44.62], [0.7, 7.67, 42.59], [2.18, 9.7, 42.59], [5.13, 9.7, 42.59], [3.65, 9.7, 40.56], [5.13, 7.67, 40.56], [2.18, 7.67, 40.56], [0.71, 7.68, 38.57], [2.17, 9.69, 38.5], [5.1, 9.68, 38.52], [3.61, 9.76, 36.52], [5.22, 7.79, 36.44], [2.3, 7.59, 36.5], [0.84, 7.4, 34.61], [1.8, 9.66, 34.53], [4.12, 11.02, 34.24]], "relaxed_positions_A": [[0.7, 9.88, 7.76], [1.97, 11.89, 6.92], [0.47, 1.37, 8.2], [4.25, 9.48, 8.7], [1.63, 3.75, 8.5], [2.98, 11.47, 8.96], [0.31, 5.35, 9.53], [1.26, 7.45, 9.46], [4.25, 1.16, 9.72], [5.79, 9.17, 10.44], [3.0, 3.05, 10.32], [1.5, 10.92, 10.8], [4.38, 4.93, 10.83], [0.04, 0.71, 11.68], [2.86, 6.97, 11.54], [4.6, 8.71, 12.37], [1.71, 2.65, 12.27], [2.95, 10.63, 12.95], [0.0, 4.53, 12.95], [4.43, 0.42, 13.78], [1.48, 6.52, 13.78], [2.95, 2.2, 14.24], [0.0, 8.29, 14.24], [1.26, 10.17, 14.88], [4.21, 4.08, 14.88], [0.0, 12.06, 15.53], [2.95, 5.96, 15.53], [1.48, 1.64, 15.99], [4.43, 7.74, 15.99], [0.0, 3.63, 16.82], [2.95, 9.72, 16.82], [4.64, 11.6, 17.46], [1.69, 5.51, 17.46], [2.95, 1.29, 18.11], [0.0, 7.39, 18.11], [4.43, 3.28, 18.94], [1.48, 9.37, 18.94], [2.95, 5.05, 19.4], [0.0, 11.15, 19.4], [1.26, 0.84, 20.05], [4.21, 6.93, 20.05], [0.0, 2.72, 20.69], [2.95, 8.82, 20.69], [1.48, 4.5, 21.15], [4.43, 10.59, 21.15], [0.0, 6.48, 21.98], [2.95, 0.38, 21.98], [4.64, 2.27, 22.63], [1.69, 8.36, 22.63], [2.95, 4.15, 23.27], [0.0, 10.24, 23.27], [4.43, 6.13, 24.11], [1.48, 0.03, 24.11], [2.95, 7.91, 24.57], [0.0, 1.81, 24.57], [1.26, 3.69, 25.21], [4.21, 9.79, 25.21], [0.0, 5.57, 25.86], [2.95, 11.67, 25.86], [1.48, 7.35, 26.32], [4.43, 1.26, 26.32], [0.0, 9.34, 27.15], [2.95, 3.24, 27.15], [4.64, 5.13, 27.82], [1.66, 11.26, 27.75], [2.88, 6.97, 28.49], [5.79, 0.78, 28.56], [4.34, 9.0, 29.15], [1.38, 2.86, 29.26], [2.84, 10.75, 29.7], [0.01, 4.75, 29.77], [1.25, 6.59, 30.54], [4.19, 0.29, 30.66], [5.73, 8.5, 30.99], [3.22, 2.34, 30.51], [1.15, 10.48, 31.31], [4.62, 3.86, 31.55], [3.18, 5.9, 32.28], [4.46, 8.03, 32.85], [3.07, 10.1, 33.01], [0.75, 11.72, 50.45], [2.12, 1.56, 50.59], [5.28, 1.56, 50.59], [3.7, 1.56, 48.66], [5.17, 11.72, 48.56], [2.23, 11.72, 48.56], [0.75, 11.72, 46.54], [2.23, 1.56, 46.58], [5.17, 1.56, 46.58], [3.7, 1.56, 44.54], [5.17, 11.72, 44.54], [2.22, 11.72, 44.54], [0.75, 11.72, 42.51], [2.22, 1.56, 42.51], [5.17, 1.56, 42.51], [3.7, 1.56, 40.48], [5.17, 11.72, 40.48], [2.22, 11.72, 40.48], [0.73, 11.74, 38.48], [2.21, 1.57, 38.44], [5.15, 1.55, 38.47], [3.62, 1.51, 36.34], [5.16, 11.7, 36.54], [2.12, 11.71, 36.44], [0.53, 11.86, 34.45], [2.04, 1.51, 34.43], [5.14, 1.63, 34.48], [0.75, 3.59, 50.45], [2.12, 5.62, 50.59], [5.28, 5.62, 50.59], [3.7, 5.62, 48.66], [5.17, 3.59, 48.56], [2.23, 3.59, 48.56], [0.75, 3.59, 46.54], [2.23, 5.62, 46.58], [5.17, 5.62, 46.58], [3.7, 5.63, 44.54], [5.17, 3.59, 44.54], [2.22, 3.59, 44.54], [0.75, 3.59, 42.51], [2.22, 5.63, 42.51], [5.17, 5.63, 42.51], [3.7, 5.63, 40.48], [5.17, 3.59, 40.48], [2.22, 3.59, 40.48], [0.75, 3.57, 38.45], [2.24, 5.61, 38.45], [5.19, 5.65, 38.44], [3.79, 5.58, 36.43], [5.14, 3.51, 36.5], [2.2, 3.66, 36.36], [0.7, 3.47, 34.42], [2.38, 5.46, 34.0], [5.49, 5.51, 34.74], [0.75, 7.65, 50.45], [2.12, 9.69, 50.59], [5.28, 9.69, 50.59], [3.7, 9.69, 48.66], [5.17, 7.66, 48.56], [2.23, 7.66, 48.56], [0.75, 7.66, 46.54], [2.23, 9.69, 46.58], [5.17, 9.69, 46.58], [3.7, 9.69, 44.54], [5.17, 7.66, 44.54], [2.22, 7.66, 44.54], [0.75, 7.66, 42.51], [2.22, 9.69, 42.51], [5.17, 9.69, 42.51], [3.7, 9.69, 40.48], [5.17, 7.66, 40.48], [2.22, 7.66, 40.48], [0.76, 7.67, 38.47], [2.22, 9.68, 38.44], [5.15, 9.68, 38.47], [3.65, 9.75, 36.43], [5.28, 7.79, 36.39], [2.35, 7.59, 36.46], [0.93, 7.42, 34.52], [1.84, 9.69, 34.52], [4.1, 11.08, 34.23]], "largest_force_eV_per_A": 0.05}, "notes_on_the_results": {"warnings": ["MgSiAs₂'s bare levels, and so the dipole, are those of its partly filled plane, and may be far from a real surface's. So may the line-up, where the crystals hardly bond.", "The joined cell has rearranged, moving an atom of F in SrF₂ by 1.8 Å, and another search could end elsewhere."]}, "run_times": ["structure search with the learned potential PET-MAD and D3 (161 atoms): 326 s on 16 vCPUs (AMD EPYC).", "r²SCAN+rVV10 potentials and edges of a bulk crystal in our DFT code, 2 runs (3 to 8 atoms): 8 to 14 s each on 16 vCPUs (Intel Xeon).", "HSE06 band edges of a bulk crystal in our DFT code, 2 runs (3 to 8 atoms): 9 to 16 s each on 16 vCPUs (AMD EPYC, Intel Xeon).", "r²SCAN+rVV10 relaxation of a slab in our DFT code, 5 runs (80 to 161 atoms): 35 to 2,509 s each on 16 vCPUs (AMD EPYC, Intel Xeon).", "r²SCAN+rVV10 single point of a slab in our DFT code, 5 runs (80 to 161 atoms): 48 to 323 s each on 16 vCPUs (AMD EPYC, Intel Xeon)."]}